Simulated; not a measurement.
{"property": "nucleation of a metal on a surface: a small cluster, flat against heaped", "metal": "Pd", "atoms": 4, "substrate": "bare TiN(100)", "series": ["Pd clusters on bare TiN(100), by the number of atoms", "Clusters of 4 atoms on bare TiN(100), by the metal", "Clusters of 4 Pd atoms, by the substrate"], "slab": "The slab was cut from the bulk crystal, with 4 atomic layers. The lowest 2 are held at the bulk's places. Its cell has 104 atoms. ", "method": "Plane-wave PAW DFT, with a dipole correction, a 3×3 k-mesh and 0.15 eV of Gaussian smearing, from which the energies are extrapolated to none. r²SCAN+rVV10 (cutoff 510 eV) chose the structures. RPBE (510 eV) and PBEsol (510 eV) relaxed those again wherever they give a value, with no wider search. All are on r²SCAN+rVV10's lattice. In the DFT code each final energy had a search for lower electronic states with collinear spins, which doesn't try every magnetic order. There is no spin–orbit, zero-point or thermal term, and no vibrations were calculated. The free atom is in each method's lowest state, which needn't be the real atom's.", "search": "The learned potentials PET-MAD-S v1.6.0 and PET-OMat-S v1.0.0 (with D3) and a third one relaxed 450 random, grown and altered starts, and any that split or came within 4.3 Å of its periodic image was dropped. r²SCAN+rVV10 at 450 eV on a 2×2 k-mesh shifted off Γ began to relax 15 of their low structures, and went on with 6, of which 3 had the full settings. A potential also chose some of the relaxations' steps, but every structure here ends on DFT's own forces (at most 0.06 eV/Å, or 0.08 in the other relaxed methods).", "definitions": "A cluster is heaped if an atom sits on top of others, or stands over 1.2 Å above one and clearly further from the slab, so an upright one counts. Any other is called flat, and can be tilted, puckered or even three-dimensional. Either may be a saddle. One under which a bond of the slab has parted counts apart, as reacted. Reactions, alloying and defects weren't searched for. But for their difference, the energies are of the lower of flat and heaped, and a positive binding is a gain.", "known_errors": "This method missed our own marks against measurements. In r²SCAN+rVV10, dimers' binding on metals had a median error of 47% (0.09 eV; always guessing the measured median gives 34%), too strong in 6 of 14, with the right sign in 10 of 11 changes over 0.1 eV. Lone atoms' binding, nearly all on metals, had a median error of 26% (0.53 eV; always guessing the measured median gives 15%), too strong in 21 of 26, with the right sign in 48 of 62 changes over 0.1 eV. Whether the flat cluster of six is the lower gave the observed wetting in 50 of 59 pairs, and wrongly said 'wets' in 9 and 'does not wet' in 0, while guessing that metals alone are wetted gets 50. No nitride, silica or passivated face was among these. A search of twice the effort from another seed, on 25 random pairs of this sort, ended over 0.1 eV lower for 8 of 129 structures and as much higher for 1 (by at most 1.2 eV, or 11% of that one's binding against free atoms). It found 6 forms that the first hadn't, and missed 3. With a denser mesh (and a metal one layer thicker) or a wider sheet, the binding per atom of 12 clusters of four against free atoms moved by at most 0.09 eV (2%). Heaped less flat moved by at most 0.11 eV (10% of its mean size), but for one case whose new search missed the lowest heap, by 2.0 eV.", "doubts": ["Bulk Pd is magnetic in r²SCAN+rVV10 and RPBE, which the real metal isn't.", "Some of these results are doubtful; see the notes after them."], "energies_eV": {"heaped less flat, for the whole cluster (positive if flat is lower)": {"r²SCAN+rVV10": -0.26, "RPBE": -0.38, "PBEsol": -0.47}, "binding per atom, against lone adatoms": {"r²SCAN+rVV10": 0.65, "RPBE": 0.55, "PBEsol": 0.69}, "binding of the last atom, against a lone adatom": {"r²SCAN+rVV10": 1.15, "RPBE": 1.08, "PBEsol": 1.24}, "energy per atom over the bulk metal": {"r²SCAN+rVV10": 0.96, "RPBE": 0.69, "PBEsol": 0.93}, "binding per atom, against free atoms": {"r²SCAN+rVV10": 3.48, "RPBE": 2.4, "PBEsol": 3.51}, "binding against two clusters, of 2 and 2 atoms": {"r²SCAN+rVV10": 1.3, "RPBE": 1.23, "PBEsol": 1.34}}, "agreement_on_the_sign": {"heaped less flat, for the whole cluster (positive if flat is lower)": "all 3 methods agree", "binding per atom, against lone adatoms": "all 3 methods agree"}, "structures_in_r²SCAN+rVV10": {"surface_cell_ang": [[10.77, 0.0], [0.0, 10.77]], "flat": {"shape": "planar", "raised_atoms": 0, "distances_between_neighbours_ang": [2.68, 2.72, 2.72, 2.72, 2.72], "each_atom's_nearest_in_the_slab_ang": ["Ti 2.69, Ti 2.69, N 2.78, N 2.79", "Ti 2.68, Ti 2.69, N 2.77, N 2.79", "N 2.11", "N 2.11"], "heights_over_the_clean_slab's_highest_atom_but_H_ang": [2.22, 2.21, 1.93, 1.93], "largest_move_of_a_slab_atom_but_H_ang": 0.23, "bader_charge_e": -1.05, "atoms'_Hirshfeld_moments_muB": [0.0, 0.0, 0.0, 0.0], "moment_of_the_cell_muB": 0.0, "work_function_eV": 3.82, "binding_within_the_cluster_lifted_off_and_frozen_eV": 6.14, "binding_of_that_frozen_cluster_to_the_slab_eV": 7.53, "distance_to_its_periodic_image_ang": 7.3, "atoms_from_its_middle_ang": ["Pd -0.74 -1.11 0.15", "Pd 0.74 1.11 0.14", "Pd 1.95 -1.31 -0.14", "Pd -1.95 1.30 -0.14"], "nearest_slab_atoms_ang": ["N -2.53 1.69 -2.14", "N 2.54 -1.69 -2.14", "Ti -0.38 2.07 -2.09", "Ti 0.39 -2.08 -2.10", "Ti 2.07 0.44 -2.10", "Ti -2.06 -0.45 -2.10", "N 1.67 2.50 -2.08", "N -1.67 -2.51 -2.08", "N 0.00 0.00 -2.31", "Ti -2.90 3.74 -2.21", "Ti -4.57 1.24 -2.22", "Ti 2.91 -3.75 -2.21", "Ti 4.57 -1.25 -2.22"]}, "heaped": {"shape": "three-dimensional", "raised_atoms": 1, "distances_between_neighbours_ang": [2.58, 2.58, 2.61, 2.72, 2.72], "each_atom's_nearest_in_the_slab_ang": ["N 2.07", "N 2.02", "Ti 3.86", "N 2.07"], "heights_over_the_clean_slab's_highest_atom_but_H_ang": [1.91, 1.87, 3.82, 1.91], "largest_move_of_a_slab_atom_but_H_ang": 0.15, "bader_charge_e": -0.91, "atoms'_Hirshfeld_moments_muB": [0.0, 0.0, 0.0, 0.0], "moment_of_the_cell_muB": 0.0, "work_function_eV": 3.82, "binding_within_the_cluster_lifted_off_and_frozen_eV": 7.06, "binding_of_that_frozen_cluster_to_the_slab_eV": 6.87, "distance_to_its_periodic_image_ang": 7.5, "atoms_from_its_middle_ang": ["Pd -1.52 -0.95 -0.47", "Pd -0.29 1.47 -0.51", "Pd 0.05 -0.23 1.45", "Pd 1.77 -0.29 -0.47"], "nearest_slab_atoms_ang": ["N -0.32 1.59 -2.53", "N -2.00 -0.97 -2.48", "N 2.22 -0.12 -2.48", "Ti 0.11 -0.57 -2.40", "Ti 1.80 2.00 -2.48", "Ti -2.43 1.16 -2.48", "Ti -1.55 -3.05 -2.50", "Ti 2.61 -2.22 -2.50", "Ti -0.72 3.64 -2.50", "Ti -4.05 -1.37 -2.52", "Ti 4.27 0.29 -2.52", "N 0.53 -2.63 -2.45"]}}, "lone_adatom": {"binding_against_the_free_atom_eV": {"r²SCAN+rVV10": 2.83, "RPBE": 1.85, "PBEsol": 2.82}, "in_r²SCAN+rVV10": {"each_atom's_nearest_in_the_slab_ang": ["N 2.02"], "heights_over_the_clean_slab's_highest_atom_but_H_ang": [1.9], "largest_move_of_a_slab_atom_but_H_ang": 0.11, "bader_charge_e": -0.35, "atoms'_Hirshfeld_moments_muB": [0.2], "moment_of_the_cell_muB": 0.5, "work_function_eV": 3.16}}, "free_atom's_unpaired_electrons": {"r²SCAN+rVV10": 0.0, "RPBE": 0.0, "PBEsol": 0.0}, "bulk_metal_cohesive_energy_eV": {"r²SCAN+rVV10": 4.44, "RPBE": 3.09, "PBEsol": 4.44}, "clean_slab_in_r²SCAN+rVV10": {"work_function_eV": 2.77}, "other_runs": "Those of the lone adatom, the clean slab and the other references are in this pair's record of two atoms, and each smaller cluster's in its own.", "notes_on_the_results": {"doubts": ["The program questioned the state or energy of the lone adatom in r²SCAN+rVV10 (unconfirmed_state)."]}, "run_times": ["relaxations with a learned potential, and not DFT, 5 runs (108 atoms): 1 to 12 s each on one shared H100.", "search for a cluster's structures on the learned potential PET-MAD-S v1.6.0 (108 atoms): 404 s on 8 vCPUs (AMD EPYC).", "search for a cluster's structures on the learned potential PET-OMat-S v1.0.0 (108 atoms): 436 s on 8 vCPUs (AMD EPYC).", "r²SCAN+rVV10 points of a first look at a cluster, in the DFT code, 8 runs (108 atoms): 88 to 719 s each on 8 vCPUs (AMD EPYC, AMD EPYC 9755, Intel Xeon).", "r²SCAN+rVV10 points of a first look at a cluster (first steps chosen on PET-MAD-S v1.6.0, corrected to them), in the DFT code, 3 runs (108 atoms): 104 to 186 s each on 8 vCPUs (AMD EPYC, AMD EPYC 9755).", "r²SCAN+rVV10 points of a first look at a cluster (first steps chosen on PET-OMat-S v1.0.0, corrected to them), in the DFT code, 4 runs (108 atoms): 225 to 305 s each on 8 vCPUs (Intel Xeon).", "r²SCAN+rVV10 points that relax a cluster (first steps chosen on PET-OMat-S v1.0.0, corrected to them), in the DFT code, 2 runs (108 atoms): 205 to 262 s each on 8 vCPUs (AMD EPYC, AMD EPYC 9755).", "r²SCAN+rVV10 points that relax a cluster, with the search for lower states (first steps chosen on PET-MAD-S v1.6.0, corrected to them), in the DFT code (108 atoms): 1,106 s on 32 vCPUs (Intel Xeon).", "r²SCAN+rVV10 points that relax a cluster, with the search for lower states (first steps chosen on PET-OMat-S v1.0.0, corrected to them), in the DFT code, 2 runs (108 atoms): 829 to 990 s each on 32 vCPUs (AMD EPYC 9755, Intel Xeon).", "RPBE points that relax a cluster, with the search for lower states (first steps chosen on PET-MAD-S v1.6.0, corrected to them), in the DFT code (108 atoms): 288 s on 32 vCPUs (AMD EPYC).", "PBEsol points that relax a cluster, with the search for lower states (first steps chosen on PET-MAD-S v1.6.0, corrected to them), in the DFT code (108 atoms): 511 s on 32 vCPUs (AMD EPYC 9755).", "r²SCAN+rVV10 single points of a cluster lifted off its slab, with the search for lower states, in the DFT code, 2 runs (4 atoms): 184 to 193 s each on 8 vCPUs (AMD EPYC 9755).", "RPBE points that relax a cluster, with the search for lower states (first steps chosen on PET-OMat-S v1.0.0, corrected to them), in the DFT code (108 atoms): 788 s on 32 vCPUs (AMD EPYC 9755).", "PBEsol points that relax a cluster, with the search for lower states (first steps chosen on PET-OMat-S v1.0.0, corrected to them), in the DFT code (108 atoms): 679 s on 32 vCPUs (AMD EPYC 9755)."]}